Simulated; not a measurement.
{"property": "ideal tensile strength", "host": "Mo", "host_structure": "bcc", "load": "tension along [1 0 0]", "guest": "Au on 1 of 16 Mo sites", "cell": "Mo15Au", "series": ["The ideal strength of bcc Mo in tension along [1 0 0], with a guest on 1 of 16 Mo sites", "The ideal strength of bcc Mo in tension along [1 0 0], by its share of Au on Mo sites"], "definition": "The crystal is stretched along [1 0 0], which is z, with its atoms and the other five stresses relaxed. The x axis is along [0 1 0]. The guests form an ordered, neutral superlattice, whether or not so much would dissolve. Its planes of guests can set the peak, so a random solution's strength may be quite different. The ideal strength is the first peak of the true stress against the engineering strain, along a path that keeps the cell's periodicity and the symmetry that the load leaves. It is an upper bound for a crystal with no defects, and real ones usually fail far below it.", "method": "r²SCAN, PBEsol and RPBE each relaxed the crystal and followed its own path, in VASP 6.6.1 (a patched build), in a cell of 16 atoms with 432 k-points and Methfessel–Paxton smearing of 0.2 eV. All values are from plane waves to 600 eV and the PAW datasets Mo_sv_GW and Au_sv_GW. Stresses were corrected for the basis's Pulay stress. An optimiser of ours relaxed whatever the load's symmetry leaves free, until what was left should change the stress by about 1% or 0.02 GPa, though a point, even the peak, can be some 6% high where the crystal is about to give way. The highest point was then nudged, within that symmetry, and relaxed again more tightly. A fall of under 2% or 0.12 GPa isn't counted as a peak. The peak is the highest calculated point, so its strain can be off by half a step, and its stress can be about 2% low. The runs had no spin, and at the highest stress a start from parallel moments found no lower state. With no load, the cell was also relaxed from a shake, which found nothing over 0.015 eV lower. The pure host's path, on its own usual k-mesh, was tested near its highest stress, and further back if it was unstable there. The test took the phonons by finite displacements (Phonopy), at the 32 wavevectors of a supercell of 32 atoms with 216 k-points, and long waves in every direction from the elastic constants under that stress. It misses instabilities at other wavevectors, and any that has healed by that strain. Wavevectors are in the conventional cell's reciprocal vectors. There is no spin–orbit coupling, zero-point motion or temperature.", "known_errors": "Values of this sort haven't been checked against measurements. In a sample of cases, a finer k-mesh with less smearing moved most peaks by under 1%, but several metals' by up to 7%. Where a curve pauses, the mesh can also decide whether that pause counts as the first peak, and so change the value severalfold. Single points in a second code, our DFT code, on the same structures gave most peak stresses within 2%, and all over 1 GPa within 6%. A metal's first slope is less certain than its peak. In tests of a metal with a guest, the finer mesh moved changes from the pure host of under 20% by up to 2 percentage points, so a smaller change means little.", "peak_stress_GPa": {"r2SCAN": 21.9, "PBEsol": 20.3, "RPBE": 18.5}, "agreement": "The methods span 3.4 GPa, or 17% of their mean size.", "strain_at_the_peak_percent": {"r2SCAN": 11.2, "PBEsol": 11.2, "RPBE": 11.2}, "how_the_path_ends": {"r2SCAN, PBEsol and RPBE": "The stress passes through a smooth peak."}, "earlier_instability": "Whether a distortion that the path forbids sets in earlier wasn't tested. In r²SCAN, in the pure host, no tested phonon or long wave is clearly unstable at a strain of 12.5%, where the stress is 100% of its highest.", "pure_host_peak_stress_on_the_same_k_points_GPa": {"r2SCAN": 31.6, "PBEsol": 30.1, "RPBE": 27.4}, "change_from_the_pure_host_percent": {"r2SCAN": -30.6, "PBEsol": -32.5, "RPBE": -32.4}, "agreement_on_the_change": "The methods agree on the sign. They span 1.9 percentage points, or 6% of their mean size.", "unstrained_crystal": {"space_group": "Pm-3m (221)", "conventional_cell_to_which_the_indices_refer_as_a_mean_over_the_supercell": {"r2SCAN": {"a_ang": 3.159}, "PBEsol": {"a_ang": 3.138}, "RPBE": {"a_ang": 3.185}}, "volume_that_the_guest_adds_good_to_about_1_r2SCAN_ang3": 1.9, "structure_r2SCAN": {"cell_ang": [[0.0, 6.318, 0.0], [6.318, 0.0, 0.0], [0.0, 0.0, -6.318]], "atoms_ang": ["Mo 1.611 4.708 -4.708", "Mo 4.708 1.611 -4.708", "Mo 0.000 0.000 -3.159", "Mo 1.611 1.611 -1.611", "Mo 3.159 0.000 0.000", "Mo 0.000 3.159 0.000", "Mo 1.611 1.611 -4.708", "Mo 3.159 3.159 -3.159", "Mo 4.708 1.611 -1.611", "Mo 1.611 4.708 -1.611", "Mo 3.159 3.159 0.000", "Mo 4.708 4.708 -4.708", "Mo 0.000 3.159 -3.159", "Mo 3.159 0.000 -3.159", "Mo 4.708 4.708 -1.611", "Au 0.000 0.000 0.000"]}}, "path_r2SCAN": {"columns": ["strain_percent", "stress_GPa", "energy_meV_per_atom", "volume_change_percent", "strain_along_x_percent", "strain_along_y_percent", "the_Mo–Mo_bond_that_stretches_most_ang"], "rows": ["0.0 | 0.01 | 0.0 | 0.0 | 0.0 | 0.0 | 3.221", "1.0 | 3.01 | 1.5 | 0.4 | -0.3 | -0.3 | 3.258", "2.5 | 7.17 | 9.0 | 1.0 | -0.8 | -0.8 | 3.314", "5.0 | 13.3 | 33.8 | 1.9 | -1.5 | -1.5 | 3.411", "7.5 | 18.1 | 71.2 | 2.8 | -2.2 | -2.2 | 3.508", "10.0 | 21.3 | 117.5 | 3.5 | -3.0 | -3.0 | 3.608", "11.2 | 21.9 | 142.5 | 3.7 | -3.4 | -3.4 | 3.662", "12.5 | 21.7 | 167.4 | 3.8 | -3.9 | -3.9 | 3.716", "15.0 | 20.6 | 214.8 | 3.9 | -4.9 | -4.9 | 3.818"]}, "path_PBEsol_strain_percent_and_stress_GPa": "0.0 0.01; 1.0 2.94; 2.5 7.0; 5.0 12.9; 7.5 17.4; 8.8 19.0; 10.0 20.0; 11.2 20.3; 12.5 19.9; 15.0 18.5", "path_RPBE_strain_percent_and_stress_GPa": "0.0 0.0; 1.0 2.66; 2.5 6.33; 5.0 11.6; 7.5 15.8; 10.0 18.2; 11.2 18.5; 12.5 18.2; 15.0 17.1", "at_the_highest_stress_r2SCAN": {"space_group": "P4/mmm (123)", "stresses_xx_yy_zz_yz_xz_xy_GPa_tension_positive": [0.0, 0.0, 21.9, 0.0, 0.0, 0.0], "bonds_in_the_cell_with_their_lengths_unstrained_and_here_ang": ["4 Mo–Mo: 3.22 to 3.66", "2 Mo–Au: 3.16 to 3.51", "6 Mo–Mo: 3.16 to 3.51", "4 Mo–Mo: 3.10 to 3.37", "8 Mo–Mo: 2.72 to 2.82", "16 Mo–Mo: 2.75 to 2.83", "8 Mo–Mo: 2.68 to 2.73", "4 more sets", "12 Mo–Mo: 3.16 to 3.05", "4 Mo–Au: 3.16 to 3.05", "8 Mo–Mo: 3.22 to 3.06"], "structure": {"cell_ang": [[0.0, 6.101, 0.0], [6.101, 0.0, 0.0], [0.0, 0.0, -7.029]], "atoms_ang": ["Mo 1.532 4.568 -5.198", "Mo 4.568 1.532 -5.198", "Mo 0.000 0.000 -3.515", "Mo 1.532 1.532 -1.831", "Mo 3.050 0.000 0.000", "Mo 0.000 3.050 0.000", "Mo 1.532 1.532 -5.198", "Mo 3.050 3.050 -3.515", "Mo 4.568 1.532 -1.831", "Mo 1.532 4.568 -1.831", "Mo 3.050 3.050 0.000", "Mo 4.568 4.568 -5.198", "Mo 0.000 3.050 -3.515", "Mo 3.050 0.000 -3.515", "Mo 4.568 4.568 -1.831", "Au 0.000 0.000 0.000"]}}, "run_times": ["r²SCAN relaxation of the crystal, in VASP, 2 runs (1 atoms): 29 to 178 s each on 16 vCPUs (AMD EPYC).", "r²SCAN relaxations of the crystal with its guest, in VASP (16 atoms): 1,888 s on 32 vCPUs (AMD EPYC).", "r²SCAN relaxations along the path, in VASP, 4 runs (16 atoms): 1,080 to 2,144 s each on 32 vCPUs (AMD EPYC, Intel Xeon).", "r²SCAN relaxations along the path, in VASP, 2 runs (1 atoms): 404 to 839 s each on 16 vCPUs (AMD EPYC).", "r²SCAN phonons and stiffness of the unstrained crystal, in VASP (32 atoms): 2,504 s on 32 vCPUs (Intel Xeon).", "r²SCAN phonons and stiffness of the strained crystal, in VASP (32 atoms): 2,670 s on 32 vCPUs (Intel Xeon).", "r²SCAN single point at the peak, and a trial of moments, in VASP (16 atoms): 1,524 s on 32 vCPUs (AMD EPYC).", "PBEsol relaxation of the crystal, in VASP (16 atoms): 333 s on 32 vCPUs (Intel Xeon).", "PBEsol relaxations along the path, in VASP, 4 runs (16 atoms): 662 to 1,475 s each on 32 vCPUs (AMD EPYC, Intel Xeon).", "PBEsol relaxation of the crystal, in VASP (1 atoms): 20 s on 16 vCPUs (AMD EPYC).", "PBEsol relaxations along the path, in VASP (1 atoms): 135 s on 16 vCPUs (AMD EPYC).", "RPBE relaxation of the crystal, in VASP (16 atoms): 395 s on 32 vCPUs (AMD EPYC).", "RPBE relaxations along the path, in VASP, 3 runs (16 atoms): 540 to 1,755 s each on 32 vCPUs (AMD EPYC, Intel Xeon).", "RPBE relaxation of the crystal, in VASP (1 atoms): 20 s on 16 vCPUs (AMD EPYC).", "RPBE relaxations along the path, in VASP (1 atoms): 184 s on 16 vCPUs (AMD EPYC)."]}